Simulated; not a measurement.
{"formula": "Sr2Bi2O7", "space_group": "Imma", "property": "Seebeck coefficient against doping and temperature", "of": {"carriers": "electrons"}, "method": {"name": "Boltzmann equation at a constant relaxation time, on r²SCAN's bands with spin–orbit coupling", "program": "The DFT code and BoltzTraP2 26.3.1", "known_error": "In our tests on 18 doped crystals with gaps under 1 eV in r²SCAN, it missed 76 measured coefficients by 24 μV/K in the median, and nine in ten by under 100."}, "notes": ["BoltzTraP2 interpolated the bands from 138 k-points that symmetry leaves distinct, and misses further points near the edges by about 2 meV.", "Each mass is that of one parabolic band with as many electrons and the same conductivity or Seebeck coefficient. Those are of the electrons alone, and count the undoped crystal's own among them.", "The values without an axis are for grains of all orientations side by side.", "While one sign of carrier conducts, the coefficient depends on how the relaxation time changes with energy, and not on its length. The second set of values has scattering in proportion to the density of states, which in doped crystals missed measurements by more, nearly always falling short, and sometimes had the wrong sign.", "The highest power factor is sought among the dopings of 10¹⁷ to 10²¹ per cm³ that give the coefficient the carriers' own sign, and leave the Fermi level within 0.5 eV of the gap.", "Doping only moves the Fermi level in the static crystal's bands, which is crude at 10²¹ per cm³. Phonon drag and polarons are left out, and whether the crystal can be so doped or so heated isn't calculated."], "caution": "Some of these results are doubtful; see the notes after them.", "values": {"net_doping_per_cm3": [1e+18, 1e+19, 1e+20, 1e+21], "seebeck_coefficient_microvolt_per_K": {"300 K": [-343, -160, -46, null], "600 K": [-434, -242, -88, null], "900 K": [-410, -293, -125, null]}, "seebeck_coefficient_with_scattering_by_density_of_states_microvolt_per_K": {"300 K": [-291, -118, -23, null], "600 K": [-381, -192, -50, null], "900 K": [-391, -239, -77, null]}, "seebeck_coefficient_by_axis_microvolt_per_K": {"a": {"300 K": [-344, -161, -47, null], "600 K": [-436, -244, -91, null], "900 K": [-442, -297, -128, null]}, "b": {"300 K": [-343, -160, -46, null], "600 K": [-434, -242, -89, null], "900 K": [-418, -294, -126, null]}, "c": {"300 K": [-342, -159, -44, null], "600 K": [-432, -240, -85, null], "900 K": [-374, -289, -120, null]}}, "conductivity_over_relaxation_time_1e18_per_ohm_m_s": {"300 K": [0.088, 0.86, 7.5, null], "600 K": [0.083, 0.82, 7.3, null], "900 K": [0.13, 0.78, 7.1, null]}, "conductivity_over_relaxation_time_by_axis_1e18_per_ohm_m_s": {"a": {"300 K": [0.079, 0.77, 6.9, null], "600 K": [0.075, 0.74, 6.8, null], "900 K": [0.12, 0.72, 6.6, null]}, "b": {"300 K": [0.093, 0.91, 8.0, null], "600 K": [0.088, 0.87, 7.9, null], "900 K": [0.14, 0.84, 7.6, null]}, "c": {"300 K": [0.092, 0.9, 7.6, null], "600 K": [0.086, 0.84, 7.4, null], "900 K": [0.14, 0.8, 7.1, null]}}, "undoped_seebeck_coefficient_microvolt_per_K": {"600 K": -555, "900 K": -394}, "undoped_seebeck_coefficient_with_scattering_by_density_of_states_microvolt_per_K": {"600 K": -660, "900 K": -430}, "undoped_seebeck_coefficient_by_axis_microvolt_per_K": {"a": {"600 K": -685, "900 K": -469}, "b": {"600 K": -579, "900 K": -412}, "c": {"600 K": -436, "900 K": -317}}, "undoped_conductivity_over_relaxation_time_1e18_per_ohm_m_s": {"600 K": 0.0034, "900 K": 0.086}, "undoped_conductivity_over_relaxation_time_by_axis_1e18_per_ohm_m_s": {"a": {"600 K": 0.0029, "900 K": 0.074}, "b": {"600 K": 0.0036, "900 K": 0.091}, "c": {"600 K": 0.0038, "900 K": 0.094}}, "undoped_carriers_of_each_sign_per_cm3": {"600 K": 3.7e+16, "900 K": 1e+18}, "fermi_level_above_the_conduction_band_bottom_eV": {"300 K": [-0.04, 0.04, 0.23, null], "600 K": [-0.13, 0.0, 0.22, null], "900 K": [-0.21, -0.06, 0.2, null]}, "conductivity_mass_in_electron_masses": {"300 K": [0.32, 0.33, 0.37, null], "600 K": [0.34, 0.34, 0.38, null], "900 K": [0.36, 0.36, 0.4, null]}, "seebeck_mass_in_electron_masses": {"300 K": [0.31, 0.31, 0.33, null], "600 K": [0.32, 0.32, 0.33, null], "900 K": [0.32, 0.33, 0.34, null]}, "highest_power_factor_over_relaxation_time_1e10_W_per_m_K2_s": {"300 K": 2.2, "600 K": 6.2, "900 K": 11}, "doping_at_that_power_factor_per_cm3": {"300 K": 2e+19, "600 K": 4e+19, "900 K": 9e+19}, "seebeck_coefficient_at_that_power_factor_microvolt_per_K": {"300 K": -131, "600 K": -136, "900 K": -134}, "gap_of_these_bands_eV": 0.83}, "structure": {"cell": {"a": 7.814, "b": 10.811, "c": 7.892}, "sites": [["Sr", "4a", 0, 0, 0], ["Sr", "4c", 0.25, 0.25, 0.25], ["Bi", "4b", 0, 0, 0.5], ["Bi", "4d", 0.25, 0.25, 0.75], ["O", "4e", 0, 0.25, 0.8526], ["O", "8h", 0, 0.0949, 0.2747], ["O", "16j", 0.2115, 0.1185, 0.5599]], "relaxed_in": "r²SCAN", "starting_structure": "a guess, made by putting other elements into another crystal's structure, and relaxing or resizing it with learned potentials"}, "ground_state": {"method": "r²SCAN", "program": "dft", "energy_above_hull_meV_per_atom": 0, "magnetic_order": "none"}, "notes_on_the_results": {"notes": ["The undoped crystal's own electrons and holes change the coefficient by 10 μV/K or more up to 10¹⁸ per cm³ at 900 K, and the second set's often at heavier doping and lower temperature too. Those values hang on the gap, and on giving electrons and holes the same relaxation time. r²SCAN usually makes a gap too narrow. HSE06 gives these bands a gap of 1.71 eV.", "The bands have a gap of 0.83 eV, against a gap of 0.79 eV without spin–orbit coupling.", "Within 0.3 eV of their bottom, the conduction bands have minima at Γ (one valley).", "The undoped values hang on the gap, and the coefficient above all on the assumption that electrons and holes have the same relaxation time. At 600 K they hold only for a perfect crystal, since a real one's defects can outnumber so few carriers. At 300 K the gap is too wide for the sums to give them.", "A null Seebeck coefficient at one doping is where the Fermi level would lie over 0.5 eV beyond the gap, which wasn't calculated.", "The remaining notes are on the crystal's structure and ground state.", "At its size, the gap in r²SCAN is typically 20 to 40% too narrow, by our tests, and can be under half the real one."]}, "run_times": {"this_property": ["r²SCAN+SOC single point with band energies, 3 runs (22 atoms, 4×4×4 k-mesh): from 29 s (bands at 27 k-points) to 64 s (bands at 120 k-points) on 16 vCPUs (AMD EPYC), summing to 2.1 min.", "BoltzTraP2, band interpolation and Boltzmann transport (22 atoms, 19 bands, 138 irreducible k-points): 6 s on 4 vCPUs (AMD EPYC).", "BoltzTraP2, band interpolation and search for valleys (22 atoms, 19 bands, 138 irreducible k-points): 3 s on 4 vCPUs (AMD EPYC).", "Together these used 34 vCPU-minutes."]}}